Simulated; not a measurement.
{"material": "Fd-3m Si(100) on I4₁/a BaWO₄(001)", "family": "junctions of semiconductors and insulators", "design": {"substrate": "BaWO4", "film": "Si", "fit": 1}, "method": "One abrupt interface between two stoichiometric slabs in vacuum, at 0 K, with the film strained to the substrate. Indices are on the axes of each space group's standard setting. Each crystal was relaxed beforehand in r²SCAN+rVV10 in VASP. The learned potential PET-MAD ranked its faces and endings, and with D3 chose the arrangement, and but for magnetic metals and some other magnets set the film's thinning and inner displacements and each slab's far face, which DFT holds as they are. r²SCAN+rVV10 in our DFT code (PAW, 480 eV, dipole correction) relaxed up to 6 Å on each side of the interface, and the same atoms of each slab alone, for up to three pairs of endings. The values are those of the pair with the highest work of separation less the cost of its two cuts, which is the potential's less what the bare slabs gain in DFT. Band edges are those of the unstrained bulk crystals in HSE06, plus any spin–orbit shift from r²SCAN in VASP, lined up by the atoms' potentials in each slab's middle, and followed to the interface along any field there.", "check_against_measurements": {"summary": "The valence offsets were compared with published measurements on 103 pairs, whatever face was measured, and the conduction offsets on 40, many of them derived from measured gaps. They were 0.91 and 0.93 eV off (root mean square). Half of the valence offsets were within 0.38 eV, but 19 missed by over 1 eV, and the worst by 3.9 eV. Sorted afterwards, those with a face that is said to be made neutral by a partly filled plane, or with a warning of a field, did no better than predicting no change, and those with a gap of over 6 eV were about 1.2 eV off. The work and the dipole are unchecked. About a fifth of the library was added after this comparison: most of its magnets, ordered alloys and semimetals, every crystal of over 24 atoms, and those with Pr, Nd or a noble gas.", "properties": {"valence offset": {"bar": "missed, with a mean error in a change of 0.92 eV, against a bar of 0.35 and 1.76 for predicting no change", "least_change_taken_as_resolved": "0.95 eV"}, "conduction offset": {"bar": "missed, with a mean error in a change of 0.70 eV, against a bar of 0.35 and 1.42 for predicting no change", "least_change_taken_as_resolved": "0.95 eV"}}}, "known_limit": "Our DFT code often warns that a k-mesh, which is shifted off Γ, lacks the crystal's symmetry. For 107 bulk crystals with that warning, the HSE06 gaps were within 0.1 eV of VASP's. Its effect on the slabs is untested.", "warnings": ["Nothing tests how far the two crystals would react in time, or whether this interface could be grown. Other faces, endings or oxygen contents can give very different values."], "caution": "Some of these results are doubtful; see the notes after them.", "substrate": {"formula": "BaWO4", "space_group": "I4_1/a", "lattice_lengths_A": [5.609, 5.609, 12.56], "face": "(001)", "cells_in_the_ending": 1, "outer_planes_before_relaxing": "O₂, BaW at 1.0 Å, O₂ at 2.0 Å", "on_the_relaxed_bare_face": "each element's outermost atom lies at a depth of 0.0 Å for O, 0.9 Å for Ba and 1.0 Å for W", "hse06_gap_eV": 6.22, "r2scan_rvv10_gap_without_spin_orbit_coupling_eV": 5.19, "spin_orbit_coupling_included": true, "bare_ionisation_energy_eV": 8.03, "bare_electron_affinity_eV": 1.81}, "film": {"formula": "Si", "space_group": "Fd-3m", "lattice_lengths_A": [5.431, 5.431, 5.431], "face": "(100)", "cells_in_the_ending": 1, "outer_planes_before_relaxing": "Si, Si at 1.4 Å, Si at 2.7 Å", "note": "The lattice lengths are the unstrained crystal's, and the bare levels the strained film's.", "hse06_gap_eV": 1.12, "r2scan_rvv10_gap_without_spin_orbit_coupling_eV": 0.72, "spin_orbit_coupling_included": false, "bare_ionisation_energy_eV": 5.19, "bare_electron_affinity_eV": 4.07}, "fit": "2 cells of Si(100) on 1 of BaWO₄(001), with [010] along [100], in 31.5 Å² and 74 atoms; the film is strained by +3.3% and +3.3% in the plane and −2.8% along its normal", "values": {"valence_offset_eV": 4.31, "conduction_offset_eV": -0.79, "work_of_separation_J_per_m2": 0.93, "shortest_distance_across_A": 1.77, "interface_dipole_eV": 1.47, "alignment": "straddling (type I), with the lower conduction edge in Si and the higher valence edge in Si"}, "standard_errors": {}, "definitions": {"valence_offset_eV": "The film's valence edge less the substrate's.", "conduction_offset_eV": "The film's conduction edge less the substrate's.", "work_of_separation_J_per_m2": "The energy to part the interface into two relaxed slabs, with the film still strained.", "shortest_distance_across_A": "The shortest distance between an atom of the substrate and one of the film.", "interface_dipole_eV": "How far joining raises the film's levels against the substrate's, from where a common vacuum level puts them."}, "search": ["the learned potential PET-MAD, with D3's dispersion, relaxed 32 placings, and has a work of separation of 0.98 J/m² for this one", "BaWO₄ ends, before relaxing and in one cell of its face, in O₂, BaW at 1.0 Å, O₂ at 2.0 Å", "Si ends, before relaxing and in one cell of its face, in Si, Si at 1.4 Å, Si at 2.7 Å", "the far face of Si, away from the interface, is capped with hydrogen, which the count of atoms includes"], "other_endings": [], "bonding": "shortest distance across 1.77 Å (Si–O, the film's atom first); contacts within 1.17 times their covalent radii and 0.7 Å of both atoms' shortest: Si–O 3.2 per nm² at 1.77 Å, Si–Ba 3.2 per nm² at 3.40 Å", "structure": {"cell_A": [[5.609, 0.0, 0.0], [0.0, 5.609, 0.0], [0.0, 0.0, 56.0]], "symbols": "O O Ba W O O O O Ba W O O O O Ba W O O O O Ba W O O O O Ba W O O O O Ba W O O Si Si Si Si Si Si Si Si Si Si Si Si Si Si Si Si Si H H Si Si Si Si Si Si Si Si Si Si Si Si Si Si Si Si Si H H", "substrate_atoms": 36, "positions_from_the_learned_potential_A": [[1.21, 3.6, 7.13], [4.38, 2.01, 7.13], [2.81, 5.61, 8.05], [5.61, 2.8, 8.13], [4.8, 4.11, 9.08], [0.81, 1.49, 9.07], [3.53, 1.51, 10.2], [2.08, 4.1, 10.2], [0.0, 0.0, 11.19], [2.81, 2.8, 11.19], [1.51, 2.09, 12.19], [4.1, 3.52, 12.19], [4.1, 0.72, 13.33], [1.51, 4.89, 13.33], [0.0, 2.8, 14.33], [2.8, 0.0, 14.33], [2.09, 1.3, 15.33], [3.52, 4.31, 15.33], [0.72, 4.31, 16.47], [4.89, 1.3, 16.47], [2.8, 2.8, 17.47], [0.0, 0.0, 17.47], [4.31, 4.89, 18.47], [1.3, 0.72, 18.47], [1.3, 3.52, 19.61], [4.31, 2.09, 19.61], [2.8, 5.6, 20.54], [5.6, 2.81, 20.59], [4.92, 4.11, 21.61], [0.69, 1.54, 21.64], [3.4, 1.4, 22.78], [2.24, 4.14, 22.86], [0.08, 0.04, 23.78], [2.99, 2.81, 23.76], [1.7, 2.31, 25.01], [4.5, 3.3, 24.49], [1.11, 2.35, 47.53], [2.72, 1.16, 46.27], [1.32, 5.37, 44.95], [5.51, 1.15, 43.63], [1.3, 2.55, 42.31], [2.7, 1.15, 40.99], [1.3, 5.36, 39.67], [5.51, 1.15, 38.35], [1.3, 2.55, 37.03], [2.7, 1.15, 35.71], [1.3, 5.36, 34.39], [5.51, 1.15, 33.07], [1.3, 2.55, 31.75], [2.71, 1.15, 30.37], [1.25, 5.29, 29.1], [5.48, 1.1, 27.74], [1.89, 1.97, 26.72], [1.55, 2.79, 48.87], [0.07, 1.32, 47.8], [3.91, 5.15, 47.53], [5.53, 3.97, 46.27], [4.12, 2.56, 44.95], [2.7, 3.95, 43.63], [4.11, 5.36, 42.31], [5.51, 3.95, 40.99], [4.11, 2.55, 39.67], [2.7, 3.95, 38.35], [4.11, 5.36, 37.03], [5.51, 3.95, 35.71], [4.11, 2.55, 34.39], [2.7, 3.95, 33.07], [4.11, 5.36, 31.75], [5.51, 3.96, 30.48], [4.18, 2.6, 29.1], [2.73, 3.97, 27.78], [3.57, 0.22, 26.5], [4.35, 5.59, 48.87], [2.87, 4.12, 47.8]], "relaxed_positions_A": [[1.21, 3.6, 7.13], [4.38, 2.01, 7.13], [2.81, 5.61, 8.05], [5.61, 2.8, 8.13], [4.8, 4.11, 9.08], [0.81, 1.49, 9.07], [3.53, 1.51, 10.2], [2.08, 4.1, 10.2], [0.0, 0.0, 11.19], [2.81, 2.8, 11.19], [1.51, 2.09, 12.19], [4.1, 3.52, 12.19], [4.1, 0.72, 13.33], [1.51, 4.89, 13.33], [0.0, 2.8, 14.33], [2.8, 0.0, 14.33], [2.09, 1.3, 15.33], [3.52, 4.31, 15.33], [0.72, 4.31, 16.47], [4.89, 1.3, 16.47], [2.8, 2.8, 17.47], [0.0, 0.0, 17.47], [4.31, 4.89, 18.47], [1.3, 0.72, 18.47], [1.3, 3.52, 19.61], [4.31, 2.09, 19.61], [2.81, 5.59, 20.6], [5.61, 2.8, 20.61], [4.94, 4.11, 21.61], [0.7, 1.52, 21.63], [3.46, 1.41, 22.73], [2.23, 4.09, 22.78], [0.08, 0.01, 23.85], [2.96, 2.78, 23.74], [1.58, 2.38, 24.93], [4.42, 3.35, 24.51], [1.02, 2.42, 47.45], [2.64, 1.23, 46.19], [1.23, 5.44, 44.87], [5.42, 1.22, 43.55], [1.21, 2.62, 42.23], [2.62, 1.22, 40.91], [1.21, 5.43, 39.59], [5.42, 1.22, 38.27], [1.21, 2.62, 36.95], [2.62, 1.22, 35.63], [1.21, 5.43, 34.31], [5.42, 1.22, 32.99], [1.21, 2.62, 31.67], [2.62, 1.22, 30.29], [1.16, 5.37, 29.02], [5.37, 1.17, 27.66], [1.78, 2.04, 26.65], [1.46, 2.86, 48.79], [-0.02, 1.39, 47.72], [3.82, 5.22, 47.45], [5.44, 4.04, 46.19], [4.04, 2.63, 44.87], [2.62, 4.02, 43.55], [4.02, 5.43, 42.23], [5.42, 4.02, 40.91], [4.02, 2.62, 39.59], [2.62, 4.02, 38.27], [4.02, 5.43, 36.95], [5.42, 4.02, 35.63], [4.02, 2.62, 34.31], [2.62, 4.02, 32.99], [4.02, 5.43, 31.67], [5.42, 4.02, 30.4], [4.08, 2.67, 29.01], [2.65, 4.06, 27.69], [3.46, 0.31, 26.4], [4.26, 5.66, 48.79], [2.79, 4.19, 47.72]], "largest_force_eV_per_A": 0.041}, "notes_on_the_results": {"warnings": ["Alone, the slab of Si has states deep in its gap, as a face that isn't fully reconstructed does. Its bare levels, the dipole and the work may therefore be far from a real surface's, and so may the line-up where the crystals hardly bond."]}, "run_times": ["structure search with the learned potential PET-MAD and D3 (74 atoms): 160 s on 16 vCPUs (AMD EPYC).", "r²SCAN+rVV10 potentials and edges of a bulk crystal in our DFT code, 2 runs (2 to 12 atoms): 5 to 6 s each on 16 vCPUs (AMD EPYC, Intel Xeon).", "HSE06 band edges of a bulk crystal in our DFT code, 2 runs (2 to 12 atoms): 6 to 25 s each on 16 vCPUs (Intel Xeon).", "r²SCAN+rVV10 relaxation of a slab in our DFT code, 3 runs (36 to 74 atoms): 39 to 253 s each on 16 vCPUs (AMD EPYC, Intel Xeon).", "r²SCAN+rVV10 single point of a slab in our DFT code, 3 runs (36 to 74 atoms): 13 to 38 s each on 16 vCPUs (AMD EPYC, Intel Xeon)."]}